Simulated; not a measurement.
{"formula": "AgB2O4", "space_group": "I-42d", "property": "a calculation that gave no result", "of": {"calculation": "magnetocrystalline anisotropy", "settings": {"functional": "r2SCAN", "self-consistent": false}}, "method": {"name": "magnetocrystalline anisotropy, for the crystal as relaxed in r²SCAN", "program": "dft"}, "notes": ["The remaining notes are on the crystal's structure and ground state.", "r²SCAN can choose the wrong magnetic order, or give one to a crystal that really has none."], "caution": "The crystal's structure or ground state is in some doubt; see the notes after the results.", "structure": {"cell": {"a": 11.909, "c": 5.828}, "sites": [["Ag", "4a", 0, 0, 0], ["Ag", "8d", 0.4194, 0.25, 0.125], ["B", "8d", 0.9997, 0.25, 0.125], ["B", "16e", 0.1492, 0.6851, 0.4451], ["O", "8d", 0.2448, 0.25, 0.125], ["O", "8d", 0.5944, 0.25, 0.125], ["O", "16e", 0.0694, 0.6685, 0.2531], ["O", "16e", 0.0724, 0.1821, 0.2794]], "relaxed_in": "r²SCAN", "starting_structure": "a guess, made by putting other elements into another crystal's structure, and relaxing or resizing it with learned potentials"}, "ground_state": {"method": "r²SCAN", "program": "dft", "energy_above_hull_meV_per_atom": 0, "magnetic_order": "ferrimagnetic", "kind_of_order_is_decided_in_this_method": false}, "notes_on_the_results": {"notes": ["The anisotropy is not settled, since the spins' response to spin–orbit coupling could not be solved in second variation. Self-consistent runs, which don't need that response, weren't made.", "The remaining notes are on the crystal's structure and ground state.", "The magnetic order is undecided, since the lowest states are too close to rank with confidence.", "Without a U, the gap in r²SCAN of a compound with moments on an open d shell can be several times too narrow."]}, "run_times": {"this_calculation": ["r²SCAN single point with force-theorem magnetic anisotropy, stopped by an error (42 atoms, 45 k-points, spin-polarised): 99 s on 16 vCPUs (AMD EPYC).", "r²SCAN single point (42 atoms, 45 k-points, spin-polarised): 47 s on 16 vCPUs (AMD EPYC).", "pymatgen, Ewald sums of magnetic dipoles: 1 s on 4 vCPUs (AMD EPYC).", "Together these used 39 vCPU-minutes."]}}